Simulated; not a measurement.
{"formula": "LaHfO2N", "space_group": "I2_12_12_1", "property": "Raman spectrum", "method": {"name": "harmonic modes at Γ, from force constants, Born charges and Raman tensors by perturbation theory in r²SCAN, with Placzek's formula for a powder's areas at 532 nm and 300 K, off resonance", "program": "The DFT code, with our own scripts for the modes, their symmetries and their areas", "known_error": "In our tests on 40 insulators, half of 110 measured Raman lines were met within 1.4%, and nine in ten within 7%; the line of largest area was the one that is measured strongest in 8 of 10 crystals (whose spectra we took from memory), and no efficiency was set against a measured one."}, "notes": ["Strongest means of largest area. Widths aren't calculated, and a narrow line may stand taller.", "Only a few kinds of bond are examined in naming a mode's motion, so it may also stretch others.", "Stability away from Γ wasn't calculated.", "The values leave out spin–orbit coupling.", "The remaining notes are on the crystal's structure and ground state.", "The gap in r²SCAN is typically 20 to 30% too narrow, by our tests."], "values": {"lines_allowed_by_symmetry": 27, "strongest_line_cm-1": 124, "strongest_line_percent_of_area": 23, "strongest_line_efficiency_1e-9_per_cm_per_sr": 330, "total_efficiency_1e-9_per_cm_per_sr": 1500, "lines": [{"frequency_cm-1": 91, "symmetry": "B2", "area_percent_of_strongest": 3, "kinetic_energy_and_motion": "La 50%, O 35%"}, {"frequency_cm-1": 97, "symmetry": "B1", "area_percent_of_strongest": "<1", "kinetic_energy_and_motion": "La 78%, O 20%"}, {"frequency_cm-1": 124, "symmetry": "B3", "area_percent_of_strongest": 100, "kinetic_energy_and_motion": "O 69%, N 29%"}, {"frequency_cm-1": 126, "symmetry": "B2", "area_percent_of_strongest": 18, "kinetic_energy_and_motion": "La 96%"}, {"frequency_cm-1": 128, "symmetry": "B1", "area_percent_of_strongest": 17, "kinetic_energy_and_motion": "La 51%, Hf 37%"}, {"frequency_cm-1": 153, "symmetry": "A", "area_percent_of_strongest": 44, "kinetic_energy_and_motion": "La 99%"}, {"frequency_cm-1": 156, "symmetry": "B3", "area_percent_of_strongest": 2, "kinetic_energy_and_motion": "La 52%, Hf 48%"}, {"frequency_cm-1": 172, "symmetry": "B1", "area_percent_of_strongest": 60, "kinetic_energy_and_motion": "O 64%, La 24%"}, {"frequency_cm-1": 194, "symmetry": "B2", "area_percent_of_strongest": 3, "kinetic_energy_and_motion": "O 58%, Hf 26%"}, {"frequency_cm-1": 195, "symmetry": "B1", "area_percent_of_strongest": 5, "kinetic_energy_and_motion": "Hf 55%, O 23%, N 17%"}, {"frequency_cm-1": 196, "symmetry": "B3", "area_percent_of_strongest": 3, "kinetic_energy_and_motion": "Hf 87%"}, {"frequency_cm-1": 206, "symmetry": "A", "area_percent_of_strongest": 39, "kinetic_energy_and_motion": "Hf 99%"}, {"frequency_cm-1": 241, "symmetry": "B1", "area_percent_of_strongest": 12, "kinetic_energy_and_motion": "Hf 52%, O 29%, N 16%"}, {"frequency_cm-1": 246, "symmetry": "B2", "area_percent_of_strongest": 11, "kinetic_energy_and_motion": "O 62%, N 28%"}, {"frequency_cm-1": 254, "symmetry": "A", "area_percent_of_strongest": 14, "kinetic_energy_and_motion": "O 77%, N 22%"}, {"frequency_cm-1": 258, "symmetry": "B3", "area_percent_of_strongest": 10, "kinetic_energy_and_motion": "O 52%, N 30%, Hf 15%"}, {"frequency_cm-1": 357, "symmetry": "A", "area_percent_of_strongest": 19, "kinetic_energy_and_motion": "O 73%, N 27%"}, {"frequency_cm-1": 392, "symmetry": "B3", "area_percent_of_strongest": 5, "kinetic_energy_and_motion": "O 73%, N 27%"}, {"frequency_cm-1": 402, "symmetry": "B1", "area_percent_of_strongest": 13, "kinetic_energy_and_motion": "O 60%, N 38%"}, {"frequency_cm-1": 425, "symmetry": "B2", "area_percent_of_strongest": 10, "kinetic_energy_and_motion": "O 51%, N 48%"}, {"frequency_cm-1": 457, "symmetry": "A", "area_percent_of_strongest": 33, "kinetic_energy_and_motion": "N 51%, O 49%"}, {"frequency_cm-1": 491, "symmetry": "B2", "area_percent_of_strongest": 3, "kinetic_energy_and_motion": "O 72%, N 28%; stretches Hf–O"}, {"frequency_cm-1": 502, "symmetry": "B3", "area_percent_of_strongest": 6, "kinetic_energy_and_motion": "O 89%; stretches Hf–O"}, {"frequency_cm-1": 506, "symmetry": "B1", "area_percent_of_strongest": 3, "kinetic_energy_and_motion": "O 83%, N 16%; stretches Hf–O"}, {"frequency_cm-1": 573, "symmetry": "B2", "area_percent_of_strongest": 7, "kinetic_energy_and_motion": "O 85%; stretches Hf–O"}, {"frequency_cm-1": 662, "symmetry": "B3", "area_percent_of_strongest": 1, "kinetic_energy_and_motion": "N 95%; stretches Hf–N"}, {"frequency_cm-1": 839, "symmetry": "B2", "area_percent_of_strongest": "<1", "kinetic_energy_and_motion": "N 74%, O 25%; stretches Hf–N"}], "optical_modes_by_where_symmetry_allows_them": {"Raman": "5A", "Raman and infrared": "7B1 + 8B2 + 7B3"}, "mean_electronic_permittivity": 5.81}, "structure": {"cell": {"a": 5.856, "b": 5.864, "c": 8.102}, "sites": [["La", "4a", 0.2302, 0, 0.25], ["Hf", "4b", 0.25, 0.5156, 0], ["O", "4a", 0.6464, 0, 0.25], ["O", "4c", 0, 0.25, 0.055], ["N", "4c", 0, 0.25, 0.4389]], "relaxed_in": "r²SCAN", "starting_structure": "a guess, made by putting other elements into another crystal's structure, and relaxing or resizing it with learned potentials"}, "ground_state": {"method": "r²SCAN", "program": "dft", "energy_above_hull_meV_per_atom": 4, "magnetic_order": "none"}, "notes_on_the_results": {"notes": ["In the vibration at 124 cm⁻¹, with the largest move of an atom taken as 0.1 Å, the first-order changes of length include −0.08 to +0.08 Å for La–O (2.44 to 2.54 Å long, and changing most at 2.54) and −0.05 to +0.05 Å for La–N (2.51 Å long).", "For the three strongest lines, the sites with at least 15% of the kinetic energy are: O2 (69%) and N (29%) in the B3 line at 124 cm⁻¹; O1 (42%), La (24%) and O2 (21%) in the B1 line at 172 cm⁻¹; La (99%) in the A line at 153 cm⁻¹. An element's sites are numbered in the structure's order.", "Polar modes are given at their transverse frequencies, with only the Raman area that is scattered within about 15 cm⁻¹ of those. Their longitudinal and oblique waves scatter at other frequencies, up to 859 cm⁻¹, and are left out of the lines, the total and the shares."]}, "run_times": {"this_property": ["r²SCAN DFPT Γ-point phonons, permittivity and Born charges with their ground state (10 atoms, 4×4×4 k-mesh, further k-points of its own for the field's response): 39 s on 16 vCPUs (Intel Xeon).", "r²SCAN DFPT Raman tensors and χ⁽²⁾ with their ground state (10 atoms, 3×3×3 k-mesh, 5×5×5 k-mesh for the density and further k-points of its own for the field's response): 87 s on 16 vCPUs (Intel Xeon).", "Together these used 34 vCPU-minutes."]}}